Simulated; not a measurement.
{"formula": "Bi2Pd3RhO8", "space_group": "P-1", "property": "orbital make-up of the electronic states", "method": {"name": "r²SCAN, with Löwdin's projections of the states", "program": "our DFT code", "known_error": "In our tests on 61 crystals, our DFT code and VASP agreed within 0.05 eV on a centre and 1 point on a share nine times in ten, but another choice of orbitals often changes a share by 10 to 60% of itself, and typically moves a centre by 0.1 eV, or by 0.3 for an early metal's d and 0.7 for a metal's p."}, "notes": ["Our DFT code projects the states on free atoms' orbitals, made orthogonal by Löwdin's method, and our own script averages over energy, so counts and shares are approximate.", "A shell's centre is the mean energy of the middle 80% of its filled states, over all its element's atoms, and its marks are the means around their 10% and 90% points. Its count includes its share of the bonds, so a formally empty shell has one too.", "What a shell has below the lowest energy that is counted, as in the 2s bands of N, O and F, is left out, so its count can be short.", "Energies are from the Fermi level, and states are counted down to −12 eV, or −17 for Bi 6s. A shell may have gaps between its marks, so its centre is a mean and needn't be a level. Weight in a distant band can pull a mark far out, and the centre too.", "Densities of states are of both spins, and are converged to about 5%, except beside narrow peaks and in dips. Those at the Fermi level are averaged over about 0.1 eV, so beside a steep edge they take in its tail.", "The rest of the states lies in shells that aren't named, such as most elements' outer s, or in no orbital, as between the atoms. Most metals' empty p shells aren't projected on, so their neighbours' counts and shares take in part of that weight.", "These states are calculated without spin–orbit coupling, which would split Bi 6p."], "structure": {"cell": {"a": 5.596, "b": 6.06, "c": 6.455, "alpha": 114.63, "beta": 96.45, "gamma": 110.57}, "sites": [["Bi", "2i", 0.3611, 0.2459, 0.6511], ["Pd", "1a", 0, 0, 0], ["Pd", "1d", 0.5, 0, 0], ["Pd", "1g", 0, 0.5, 0.5], ["Rh", "1c", 0, 0.5, 0], ["O", "2i", 0.0169, 0.8642, 0.2393], ["O", "2i", 0.1463, 0.3967, 0.2273], ["O", "2i", 0.3371, 0.861, 0.6471], ["O", "2i", 0.3785, 0.6477, 0.9922]], "relaxed_in": "r²SCAN", "starting_structure": "a guess, made by putting other elements into another crystal's structure, and relaxing or resizing it with learned potentials"}, "values": {"filled_shells": {"Bi 6s": {"electrons_per_atom": 1.8, "centre_eV": -9.33, "lower_mark_eV": -10.9, "upper_mark_eV": -2.7}, "Bi 6p": {"electrons_per_atom": 1.4, "centre_eV": -4.42, "lower_mark_eV": -6.8, "upper_mark_eV": -1.1}, "Pd 4d": {"electrons_per_atom": 8.5, "centre_eV": -2.95, "lower_mark_eV": -6.2, "upper_mark_eV": -1.0}, "Rh 4d": {"electrons_per_atom": 7.2, "centre_eV": -2.51, "lower_mark_eV": -6.4, "upper_mark_eV": -0.3}, "O 2p": {"electrons_per_atom": 4.9, "centre_eV": -4.2, "lower_mark_eV": -6.7, "upper_mark_eV": -1.3}}, "states_at_the_fermi_level_per_eV_per_atom": 0.26, "mean_states_per_eV_per_atom_in_ranges_from_the_fermi_level": {"−1.5 to 0 eV": 0.68, "−0.3 to 0 eV": 0.47, "0 to 0.3 eV": 0.16, "0 to 1.5 eV": 0.094}, "shares_at_the_fermi_level_percent": {"O 2p": 35, "Rh 4d": 28, "Pd 4d": 26, "Bi 6p": 4, "Bi 6s": 3, "the rest": 4}, "states_at_the_fermi_level_per_eV_per_atom_of_its_element": {"Bi 6s": 0.056, "Bi 6p": 0.067, "Pd 4d": 0.33, "Rh 4d": 1.04, "O 2p": 0.16}}, "ground_state": {"method": "r²SCAN", "program": "our DFT code", "energy_above_hull_meV_per_atom": 0, "magnetic_order": "none"}, "notes_on_the_results": {"notes": ["Within 1.5 eV of the Fermi level the density of states, per eV and atom and averaged over about 0.1 eV, is highest (1.07) at the lower end of that range. Unaveraged, it is under 0.002, as in a gap or a very light band, from about +0.53 to +1.13 eV.", "The remaining notes are on the crystal's structure and ground state.", "The ground state's Fermi level lies about 0.5 eV below a gap of about 0.6 eV, with 1 hole between them for every 14 atoms."]}, "run_times": {"this_property": ["Our DFT code, r²SCAN single point with density of states (14 atoms, 7×7×7 k-mesh, 2,028-point k-mesh for the density of states): 54 s on 16 vCPUs (AMD EPYC)."]}}